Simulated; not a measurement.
{"series": "Competing phases: a (111) superlattice of perovskite SrTiO₃ and CaTiO₃, stress-free", "what_changes": "the number of planes of each", "about": "These values are gathered from the members' own records, and the series may have further members that aren't given here. A pair of members is compared in the methods that have both. The methods disagree on it if two put it in opposite orders, each by more than any stated margin, and it's otherwise too close to tell if one is within that margin. Signs are counted likewise. A percentage is null where the mean size is within the margin. Agreement between methods doesn't show that they're right.", "quantities": [{"quantity": "its energy over the compounds into which it could split, in meV per formula unit", "methods_and_checks": ["DFT in VASP at 0 K, in small ordered cells, from structures that the learned potential PET-MAD proposed. Each functional has its own relaxations, but for HSE06, which is on the r²SCAN+rVV10 structures. For such cells it has no check against measurements."], "members": [{"member": "3 and 1", "r²SCAN+rVV10": 53.5, "PBEsol": 45.5, "LDA": 52.5, "HSE06": 50.7}, {"member": "1 and 1", "r²SCAN+rVV10": 73.2, "PBEsol": 62.5, "LDA": 67.8, "HSE06": 65.8}, {"member": "2 and 2", "r²SCAN+rVV10": 70.0, "PBEsol": 61.5, "LDA": 66.4, "HSE06": 69.8}, {"member": "1 and 3", "r²SCAN+rVV10": 51.7, "PBEsol": 45.0, "LDA": 48.9, "HSE06": 51.9}], "agreement": {"margin": 1.5, "all methods": {"on_each_member's_sign": {"agree": 4, "disagree": 0}, "on_each_pair's_order": {"agree": 4, "disagree": 1, "too_close_to_tell": 1}}, "PBEsol against r²SCAN+rVV10": {"on_each_member's_sign": {"agree": 4, "disagree": 0}, "on_each_pair's_order": {"agree": 4, "disagree": 0, "too_close_to_tell": 2}, "mean_difference": -8.48, "mean_absolute_difference_as_percent_of_the_mean_size": 13.6, "mean_absolute_difference_in_changes_between_members_as_percent_of_their_mean_size": 15.4}, "LDA against r²SCAN+rVV10": {"on_each_member's_sign": {"agree": 4, "disagree": 0}, "on_each_pair's_order": {"agree": 5, "disagree": 0, "too_close_to_tell": 1}, "mean_difference": -3.2, "mean_absolute_difference_as_percent_of_the_mean_size": 5.2, "mean_absolute_difference_in_changes_between_members_as_percent_of_their_mean_size": 17.3}, "HSE06 against r²SCAN+rVV10": {"on_each_member's_sign": {"agree": 4, "disagree": 0}, "on_each_pair's_order": {"agree": 4, "disagree": 1, "too_close_to_tell": 1}, "mean_difference": -2.55, "mean_absolute_difference_as_percent_of_the_mean_size": 4.3, "mean_absolute_difference_in_changes_between_members_as_percent_of_their_mean_size": 31.4}}}]}